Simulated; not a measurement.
{"series": "Competing phases: perovskite BaTiO₃ with 2 Sr for Ba and 2 M for Ti in 8 formula units, with its cations in a quasi-random order, stress-free", "what_changes": "M", "about": "These values are gathered from the members' own records, and the series may have further members that aren't given here. A pair of members is compared in the methods that have both. The methods disagree on it if two put it in opposite orders, each by more than any stated margin, and it's otherwise too close to tell if one is within that margin. Signs are counted likewise. A percentage is null where the mean size is within the margin. Agreement between methods doesn't show that they're right.", "quantities": [{"quantity": "its energy over the compounds into which it could split, in meV per formula unit", "methods_and_checks": ["DFT in VASP at 0 K, in small ordered cells, from structures that the learned potential PET-MAD proposed. Each functional has its own relaxations, but for HSE06, which is on the r²SCAN+rVV10 structures. For such cells it has no check against measurements. A doped cell is one arrangement in one shape of cell, either of which can decide the sign of a change."], "members": [{"member": "Hf", "note": "As the cell repeats, its added Sr and Hf atoms form endless rows of sites under 4 Å apart.", "r²SCAN+rVV10": 1.3, "PBEsol": 17.8, "LDA": 30.8, "HSE06": -7.2}, {"member": "Zr", "note": "As the cell repeats, its added Sr and Zr atoms form endless rows of sites under 4 Å apart.", "r²SCAN+rVV10": 6.7, "PBEsol": 21.6, "LDA": 38.5, "HSE06": -6.6}], "agreement": {"margin": 1.5, "all methods": {"on_each_member's_sign": {"agree": 0, "disagree": 2}, "on_each_pair's_order": {"agree": 0, "disagree": 0, "too_close_to_tell": 1}}, "PBEsol against r²SCAN+rVV10": {"on_each_member's_sign": {"agree": 1, "disagree": 0, "too_close_to_tell": 1}, "on_each_pair's_order": {"agree": 1, "disagree": 0}, "mean_difference": 15.7, "mean_absolute_difference_as_percent_of_the_mean_size": 392.5, "mean_absolute_difference_in_changes_between_members_as_percent_of_their_mean_size": 29.6}, "LDA against r²SCAN+rVV10": {"on_each_member's_sign": {"agree": 1, "disagree": 0, "too_close_to_tell": 1}, "on_each_pair's_order": {"agree": 1, "disagree": 0}, "mean_difference": 30.6, "mean_absolute_difference_as_percent_of_the_mean_size": 766.2, "mean_absolute_difference_in_changes_between_members_as_percent_of_their_mean_size": 42.6}, "HSE06 against r²SCAN+rVV10": {"on_each_member's_sign": {"agree": 0, "disagree": 1, "too_close_to_tell": 1}, "on_each_pair's_order": {"agree": 0, "disagree": 0, "too_close_to_tell": 1}, "mean_difference": -10.9, "mean_absolute_difference_as_percent_of_the_mean_size": 272.5, "mean_absolute_difference_in_changes_between_members_as_percent_of_their_mean_size": 88.9}}}]}